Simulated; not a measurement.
{"series": "Pairs of Fe on a site of Ga with a defect on a site of Ga in β-Ga2O3, at the charge -1", "what_changes": "the partner", "about": "These values are gathered from the members' own records, and the series may have further members that aren't given here. A pair of members is compared in the methods that have both. The methods disagree on it if two put it in opposite orders, each by more than any stated margin, and it's otherwise too close to tell if one is within that margin. Signs are counted likewise. A percentage is null where the mean size is within the margin. Agreement between methods doesn't show that they're right.", "quantities": [{"quantity": "the relaxation volume with the Fermi level tied to the valence band's edge, in Å³", "methods_and_checks": ["Plane-wave PAW DFT, from supercells' stresses, with each method on its own lattice. Against measurements, and as a share of their mean size, HSE06 missed the volumes of 12 dopants in Si, Ge, GaAs and diamond by 20% on average, the pressure shifts of 16 levels in Si, Ge, GaAs and InP by 19%, and the traceless dipoles of 6 defects in Si and diamond by 26%, with every clear sign right. Most of those levels' shifts are largely the band's own. No other host was checked, and so no oxide or nitride."], "members": [{"member": "Be on a site of Ga", "HSE06": -5.5, "DD-r²SCAN": -5.1, "r²SCAN": -5.2}, {"member": "Ca on a site of Ga", "HSE06": 14.7, "DD-r²SCAN": 14.5, "r²SCAN": 14.7}, {"member": "Li on a site of Ga", "HSE06": 0.2, "DD-r²SCAN": 0.5, "r²SCAN": 0.2}, {"member": "Mg on a site of Ga", "HSE06": 5.0, "DD-r²SCAN": 5.0, "r²SCAN": 5.1}, {"member": "Zn on a site of Ga", "HSE06": 4.8, "DD-r²SCAN": 4.8, "r²SCAN": 4.8}], "agreement": {"margin": 0.7, "all methods": {"on_each_member's_sign": {"agree": 4, "disagree": 0, "too_close_to_tell": 1}, "on_each_pair's_order": {"agree": 9, "disagree": 0, "too_close_to_tell": 1}}, "DD-r²SCAN against HSE06": {"on_each_member's_sign": {"agree": 4, "disagree": 0, "too_close_to_tell": 1}, "on_each_pair's_order": {"agree": 9, "disagree": 0, "too_close_to_tell": 1}, "mean_difference": 0.1, "mean_absolute_difference_as_percent_of_the_mean_size": 3.0, "mean_absolute_difference_in_changes_between_members_as_percent_of_their_mean_size": 3.3}, "r²SCAN against HSE06": {"on_each_member's_sign": {"agree": 4, "disagree": 0, "too_close_to_tell": 1}, "on_each_pair's_order": {"agree": 9, "disagree": 0, "too_close_to_tell": 1}, "mean_difference": 0.08, "mean_absolute_difference_as_percent_of_the_mean_size": 1.3, "mean_absolute_difference_in_changes_between_members_as_percent_of_their_mean_size": 1.5}}}]}